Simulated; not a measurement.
{"title": "H dissolved in CsCl-type RuSi, between its sites and at its vacancies", "series": ["H in silicides, at vacancies", "H in silicides, between the sites", "Light impurities in CsCl-type RuSi, at Ru vacancies", "Light impurities in CsCl-type RuSi, at Si vacancies", "Light impurities in CsCl-type RuSi, between the sites"], "method": "Plane-wave PAW DFT in VASP 6.6.1, in a neutral periodic cell of the ideal crystal, of fixed size, with no spin–orbit coupling. The supercells have no spin, though PBEsol tested the guest's main structures for a moment. The learned potentials PET-OMat-S 1.0 and PET-MAD-S 1.6 proposed structures and shaped the optimiser's steps, and give none of the values. r²SCAN relaxed them with quicker settings: a coarse 2×2×2 k-mesh, a smearing of 0.2 eV, a cutoff of 400 eV, and softer PAW datasets, some with fewer semicore shells. Those also gave the guest's force constants, by central differences with the host held still. Its final energies are single points at 500 eV, with the recommended or harder datasets, on a 5×5×5 mesh in the coarse mesh's density (Harris's energy), extrapolated from a smearing of 0.1 eV to none. For those each structure was given any symmetry that it had within 0.1 Å, and stretched to those datasets' lattice, which was relaxed at 800 eV. r²SCAN+rVV10, PBEsol and RPBE gave single points at those structures on the coarse mesh, stretched to each one's own lattice (for r²SCAN+rVV10 only to first order, by the pressure), and take r²SCAN's correction for the mesh and its force constants. Each relaxed its own gases and elements.", "search": "Each potential relaxed the guest from starts all over the crystal and within 2.8 Å of each vacancy, and shook the lowest forms. Forms with a neighbour of another element in the vacancy, and the guest at that neighbour's site, were also sought. r²SCAN screened the unlike low ones by single points, and relaxed the likeliest. A lower form can be missed, and the guest meets no other defect or guest. Twenty random cases were searched again, harder and from another seed but with the same potentials. They gave no lower interstitial, and one trap that was 0.04 eV lower. ", "definitions": "A solution energy is that of putting one guest atom in the crystal, in the lowest form found, and is positive where that costs energy. It's static unless it has the zero-point energies, of the guest and the gas alone. At a vacancy the guest may take the empty site or lie beside it, and the removed atom joins its own pure element (hexagonal close-packed Ru; diamond-cubic Si), so those energies are lower in a crystal that is poor in that element, and the sites are not for one equilibrium. A binding energy is that gained when an interstitial guest meets a vacancy that is already there. A solubility is the guests per host atom in equilibrium with 1 bar of each named gas, for an ideal gas and guests that don't meet. Above about −2 it only says how far the guest's activity must fall for the solution to be dilute, and any compound that the guest forms with the host would cap it. Values at a temperature count the guest's own harmonic vibrations and its equivalent places, but not the host's vibrations, expansion, melting or changes of phase, which can be worth a decade or two. A relaxation volume is the defect's swelling of the crystal at a fixed shape: the rise in the cell's pressure times its volume, over the bulk modulus for an even scaling of the perfect crystal. A free crystal's can differ much where the crystal is anisotropic or its atoms shift under pressure, and a small one even in sign. The strain energy is roughly what the even swelling would release, and hasn't been taken off.", "known_errors": "We found no sound measurement for this sort of guest and host, so these values are unchecked. In tests, a still finer mesh moved solution and binding energies by up to 0.07 eV (6%) in eight cases, harder datasets at 600 eV by up to 0.04 eV (1%) in six, and a self-consistent density moved five solution energies by up to 0.03 eV (1%). Seventeen metals' vacancies were within 3% of a second program's. The fine mesh's own correction can be 0.6 eV (20 to 60%), so the other methods, which borrow it, aren't wholly independent. The cell's size wasn't tested. Relaxation volumes come from the coarse mesh, and were up to 12% off for five interstitials, and probably about 20% for copper's vacancy, though one doubtful test gave 50%.", "host": {"name": "CsCl-type RuSi", "structure": "CsCl type", "space_group": "Pm-3m (221)", "r²SCAN lattice constants, Å": [2.916, 2.916, 2.916], "r²SCAN bulk modulus, under a uniform stretch with no relaxation, GPa": 280, "supercell": "108 sites, about 12 Å or more from their images", "formation energy, eV per atom": {"r²SCAN": -0.64, "r²SCAN+rVV10": -0.66, "PBEsol": -0.72, "RPBE": -0.61}, "r²SCAN mean Bader charges, e": {"Ru": -0.78, "Si": 0.78}}, "forms": {"as an interstitial": {"solution energy, eV": {"from H₂ gas": {"static": {"r²SCAN": 1.91, "r²SCAN+rVV10": 1.89, "PBEsol": 1.63, "RPBE": 1.85}, "with zero-point energies": {"r²SCAN": 2.0, "r²SCAN+rVV10": 1.99, "PBEsol": 1.72, "RPBE": 1.94}}}, "agreement": "r²SCAN, r²SCAN+rVV10, PBEsol and RPBE put the static solution energy from H₂ gas from 1.63 to 1.91 eV, a spread of 15% of r²SCAN's value.", "log₁₀ of the solubility in this form": {"under H₂": {"100 °C": {"r²SCAN": -29.0, "r²SCAN+rVV10": -28.8, "PBEsol": -25.3, "RPBE": -28.2}, "400 °C": {"r²SCAN": -17.3, "r²SCAN+rVV10": -17.2, "PBEsol": -15.2, "RPBE": -16.9}, "800 °C": {"r²SCAN": -11.9, "r²SCAN+rVV10": -11.8, "PBEsol": -10.6, "RPBE": -11.6}}}, "r²SCAN's lowest form": {"form": "The guest lies 1.61 Å from the nearest site, which is one of Ru.", "guest's nearest atoms' distances, Å": {"Ru": [1.68, 1.68], "Si": [1.82, 1.82]}, "guest's Bader charge, e": -0.43, "guest's Bader volume, Å³": 3.1, "quanta of the guest's vibrations, meV": [98, 135, 220], "relaxation volume, Å³": 4.8, "strain energy of the fixed cell, eV": 0.02, "atoms around the guest (x y z from it, Å)": "Ru 0.72 -1.52 0.00; Ru 0.72 1.52 0.00; Si -0.86 0.00 1.60; Si -0.86 0.00 -1.60; Si 2.18 0.00 -1.48; Si 2.18 0.00 1.48; Ru -2.21 1.46 0.00; Ru -2.21 -1.46 0.00; Ru 0.68 1.46 2.91; Ru 0.68 -1.46 2.91; Ru 0.68 1.46 -2.91; Ru 0.68 -1.46 -2.91; Si -0.77 -2.93 -1.47; Si -0.77 -2.93 1.47; Si -0.77 2.93 -1.47; Si -0.77 2.93 1.47"}}, "at the Ru vacancy": {"lone vacancy's formation energy, eV": {"r²SCAN": 1.98, "r²SCAN+rVV10": 2.07, "PBEsol": 2.04, "RPBE": 1.89}, "solution energy, with the making of the vacancy, eV": {"from H₂ gas": {"static": {"r²SCAN": 2.89, "r²SCAN+rVV10": 2.93, "PBEsol": 2.69, "RPBE": 2.83}, "with zero-point energies": {"r²SCAN": 2.95, "r²SCAN+rVV10": 2.99, "PBEsol": 2.76, "RPBE": 2.89}}}, "binding energy, eV": {"static": {"r²SCAN": 1.0, "r²SCAN+rVV10": 1.03, "PBEsol": 0.97, "RPBE": 0.9}, "with zero-point energies": {"r²SCAN": 1.03, "r²SCAN+rVV10": 1.06, "PBEsol": 1.0, "RPBE": 0.93}}, "agreement": "r²SCAN, r²SCAN+rVV10, PBEsol and RPBE put the static binding energy from 0.90 to 1.03 eV, a spread of 13% of r²SCAN's value.", "log₁₀ of the vacancies per host atom that would trap half of the guests": {"100 °C": {"r²SCAN": -14.0, "r²SCAN+rVV10": -14.3, "PBEsol": -13.6, "RPBE": -12.6}, "400 °C": {"r²SCAN": -7.9, "r²SCAN+rVV10": -8.0, "PBEsol": -7.6, "RPBE": -7.1}, "800 °C": {"r²SCAN": -5.0, "r²SCAN+rVV10": -5.1, "PBEsol": -4.9, "RPBE": -4.5}}, "in r²SCAN": {"form": "The guest lies 1.22 Å from the nearest site, which is one of Ru. Site with no atom of its own within 0.7 Å: Ru (1.2 Å from the guest).", "guest's nearest atoms' distances, Å": {"Ru": [1.64], "Si": [2.1, 2.1, 2.1, 2.1]}, "guest's Bader charge, e": -0.29, "guest's Bader volume, Å³": 4.2, "quanta of the guest's vibrations, meV": [82, 82, 230], "relaxation volume, Å³": -2.3, "strain energy of the fixed cell, eV": 0.0, "atoms around the guest (x y z from it, Å)": "Ru 0.00 0.00 1.64; Si -1.48 1.48 0.19; Si 1.48 -1.48 0.19; Si -1.48 -1.48 0.19; Si 1.48 1.48 0.19; Ru -2.92 0.00 -1.22; Ru 0.00 -2.92 -1.22; Ru 0.00 2.92 -1.22; Ru 2.92 0.00 -1.22; Si -1.37 -1.37 -2.58; Si 1.37 1.37 -2.58; Si -1.37 1.37 -2.58; Si 1.37 -1.37 -2.58; Ru 2.91 0.00 1.69; Ru 0.00 2.91 1.69; Ru 0.00 -2.91 1.69; Ru -2.91 0.00 1.69"}}, "at the Si vacancy": {"lone vacancy's formation energy, eV": {"r²SCAN": 0.21, "r²SCAN+rVV10": 0.39, "PBEsol": 0.89, "RPBE": 0.44}, "solution energy, with the making of the vacancy, eV": {"from H₂ gas": {"static": {"r²SCAN": 0.89, "r²SCAN+rVV10": 1.01, "PBEsol": 1.25, "RPBE": 1.17}, "with zero-point energies": {"r²SCAN": 0.93, "r²SCAN+rVV10": 1.04, "PBEsol": 1.3, "RPBE": 1.21}}}, "binding energy, eV": {"static": {"r²SCAN": 1.23, "r²SCAN+rVV10": 1.28, "PBEsol": 1.26, "RPBE": 1.12}, "with zero-point energies": {"r²SCAN": 1.28, "r²SCAN+rVV10": 1.33, "PBEsol": 1.32, "RPBE": 1.17}}, "agreement": "r²SCAN, r²SCAN+rVV10, PBEsol and RPBE put the static binding energy from 1.12 to 1.28 eV, a spread of 13% of r²SCAN's value.", "log₁₀ of the vacancies per host atom that would trap half of the guests": {"100 °C": {"r²SCAN": -17.7, "r²SCAN+rVV10": -18.4, "PBEsol": -18.2, "RPBE": -16.2}, "400 °C": {"r²SCAN": -10.1, "r²SCAN+rVV10": -10.4, "PBEsol": -10.3, "RPBE": -9.2}, "800 °C": {"r²SCAN": -6.6, "r²SCAN+rVV10": -6.8, "PBEsol": -6.7, "RPBE": -6.0}}, "in r²SCAN": {"form": "The guest lies 1.08 Å from the nearest site, which is one of Si. Site with no atom of its own within 0.7 Å: Si (1.1 Å from the guest).", "guest's nearest atoms' distances, Å": {"Ru": [1.76, 1.76], "Si": [2.28, 2.28]}, "guest's Bader charge, e": -0.11, "guest's Bader volume, Å³": 3.8, "quanta of the guest's vibrations, meV": [51, 144, 152], "relaxation volume, Å³": -2.8, "strain energy of the fixed cell, eV": 0.01, "atoms around the guest (x y z from it, Å)": "Ru 0.69 1.47 0.69; Ru 0.69 -1.47 0.69; Si -0.80 0.00 2.13; Si 2.13 0.00 -0.80; Ru 0.74 -1.49 -2.26; Ru -2.26 1.49 0.74; Ru -2.26 -1.49 0.74; Ru 0.74 1.49 -2.26; Si 2.15 0.00 2.15; Si -0.77 -2.84 -0.77; Si -0.77 2.84 -0.77"}}}, "run_times": ["a perfect crystal, relaxed in r²SCAN in VASP, 4 runs (2 atoms): 43 to 171 s each on 32 vCPUs (AMD EPYC, Intel Xeon).", "a perfect crystal, relaxed in PBEsol in VASP, 3 runs (2 atoms): 35 to 61 s each on 32 vCPUs (AMD EPYC, Intel Xeon).", "a perfect crystal, relaxed in RPBE in VASP, 3 runs (2 atoms): 33 to 104 s each on 32 vCPUs (AMD EPYC, Intel Xeon).", "a perfect crystal, relaxed in r²SCAN+rVV10 in VASP, 3 runs (2 atoms): 77 to 169 s each on 32 vCPUs (AMD EPYC, Intel Xeon).", "a reference gas, relaxed in r²SCAN in VASP, with its vibrations (2 atoms): 197 s on 16 vCPUs (AMD EPYC).", "a reference gas, relaxed in PBEsol in VASP, with its vibrations (2 atoms): 195 s on 16 vCPUs (AMD EPYC).", "a reference gas, relaxed in RPBE in VASP, with its vibrations (2 atoms): 90 s on 16 vCPUs (AMD EPYC).", "a reference gas, relaxed in r²SCAN+rVV10 in VASP, with its vibrations (2 atoms): 550 s on 16 vCPUs (AMD EPYC).", "single points in r²SCAN and r²SCAN+rVV10 in VASP, with Bader charges by critic2, and r²SCAN's levels on the fine mesh, 8 runs (107 to 109 atoms): 2,131 to 4,237 s each on 32 vCPUs (AMD EPYC, Intel Xeon).", "a PBEsol single point in VASP, on the coarse mesh, 8 runs (107 to 109 atoms): 403 to 757 s each on 16 vCPUs (AMD EPYC, Intel Xeon).", "a RPBE single point in VASP, on the coarse mesh, 8 runs (107 to 109 atoms): 576 to 1,094 s each on 16 vCPUs (AMD EPYC, Intel Xeon).", "a search for forms and paths with the learned potential PET-OMat-S 1.0, which only proposes structures (109 atoms): 1,099 s on 8 vCPUs (AMD EPYC).", "a search for forms and paths with the learned potential PET-MAD-S 1.6, which only proposes structures (109 atoms): 794 s on 8 vCPUs (AMD EPYC).", "the choice of the next runs, with any further paths from the learned potential PET-OMat-S 1.0, 4 runs: 2 to 5 s each on 4 vCPUs (AMD EPYC, Intel Xeon).", "a r²SCAN single point in VASP, to screen a proposed structure, 11 runs (107 to 109 atoms): 290 to 676 s each on 16 vCPUs (AMD EPYC, Intel Xeon).", "a r²SCAN relaxation in VASP, with the guest's force constants, 6 runs (108 to 109 atoms): 1,027 to 3,175 s each on 32 vCPUs (AMD EPYC, Intel Xeon).", "a r²SCAN search for a saddle in VASP, with the guest's force constants and a descent to its ends, 4 runs (109 atoms): 1,051 to 1,292 s each on 32 vCPUs (AMD EPYC, Intel Xeon).", "PBEsol single points in VASP, with and without spin, 4 runs (108 to 109 atoms): 1,023 to 1,424 s each on 16 vCPUs (AMD EPYC).", "a search for single sites' forms with the learned potential PET-MAD-S 1.6, which only proposes structures, 2 runs (107 atoms): 390 to 628 s each on 4 vCPUs (AMD EPYC).", "a search for single sites' forms with the learned potential PET-OMat-S 1.0, which only proposes structures, 2 runs (107 atoms): 212 to 390 s each on 4 vCPUs (AMD EPYC).", "a r²SCAN relaxation in VASP, 2 runs (107 atoms): 842 to 882 s each on 32 vCPUs (AMD EPYC).", "a search for the guest's forms at a vacancy with the learned potential PET-OMat-S 1.0, which only proposes structures, 4 runs (108 atoms): 124 to 176 s each on 8 vCPUs (AMD EPYC).", "a search for the guest's forms at a vacancy with the learned potential PET-MAD-S 1.6, which only proposes structures, 2 runs (108 atoms): 183 to 205 s each on 8 vCPUs (AMD EPYC, Intel Xeon)."]}